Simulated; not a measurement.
{"material": "I-42d CuAlSe₂(110) on Fm-3m K₂PdCl₆(110)", "family": "junctions of semiconductors and insulators", "design": {"substrate": "K2PdCl6", "film": "CuAlSe2", "fit": 1}, "method": "One abrupt interface between two stoichiometric slabs in vacuum, at 0 K, with the film strained to the substrate. Indices are on the axes of each space group's standard setting. Each crystal was relaxed beforehand in r²SCAN+rVV10 in VASP. The learned potential PET-MAD ranked its faces and endings, and with D3 chose the arrangement, and but for magnetic metals and some other magnets set the film's thinning and inner displacements and each slab's far face, which DFT holds as they are. r²SCAN+rVV10 in our DFT code (PAW, 480 eV, dipole correction) relaxed up to 6 Å on each side of the interface, and the same atoms of each slab alone, for up to three pairs of endings. The values are those of the pair with the highest work of separation less the cost of its two cuts, which is the potential's less what the bare slabs gain in DFT. Band edges are those of the unstrained bulk crystals in HSE06, plus any spin–orbit shift from r²SCAN in VASP, lined up by the atoms' potentials in each slab's middle, and followed to the interface along any field there.", "check_against_measurements": {"summary": "The valence offsets were compared with published measurements on 103 pairs, whatever face was measured, and the conduction offsets on 40, many of them derived from measured gaps. They were 0.91 and 0.93 eV off (root mean square). Half of the valence offsets were within 0.38 eV, but 19 missed by over 1 eV, and the worst by 3.9 eV. Sorted afterwards, those with a face that is said to be made neutral by a partly filled plane, or with a warning of a field, did no better than predicting no change, and those with a gap of over 6 eV were about 1.2 eV off. The work and the dipole are unchecked. About a fifth of the library was added after this comparison: most of its magnets, ordered alloys and semimetals, every crystal of over 24 atoms, and those with Pr, Nd or a noble gas.", "properties": {"valence offset": {"bar": "missed, with a mean error in a change of 0.92 eV, against a bar of 0.35 and 1.76 for predicting no change", "least_change_taken_as_resolved": "0.95 eV"}, "conduction offset": {"bar": "missed, with a mean error in a change of 0.70 eV, against a bar of 0.35 and 1.42 for predicting no change", "least_change_taken_as_resolved": "0.95 eV"}}}, "known_limit": "Our DFT code often warns that a k-mesh, which is shifted off Γ, lacks the crystal's symmetry. For 107 bulk crystals with that warning, the HSE06 gaps were within 0.1 eV of VASP's. Its effect on the slabs is untested.", "warnings": ["Nothing tests how far the two crystals would react in time, or whether this interface could be grown. Other faces, endings or oxygen contents can give very different values."], "caution": "Some of these results are doubtful; see the notes after them.", "substrate": {"formula": "K2PdCl6", "space_group": "Fm-3m", "lattice_lengths_A": [9.62, 9.62, 9.62], "face": "(110)", "cells_in_the_ending": 1, "outer_planes_before_relaxing": "Cl₂, K₂PdCl₂ at 1.6 Å (the cut goes through a plane of Cl₄, and leaves it partly filled, with Cl₂)", "on_the_relaxed_bare_face": "each element's outermost atom lies at a depth of 0.0 Å for Cl, 1.6 Å for Pd and 1.8 Å for K", "hse06_gap_eV": 2.14, "r2scan_rvv10_gap_without_spin_orbit_coupling_eV": 1.23, "spin_orbit_coupling_included": true, "bare_ionisation_energy_eV": 8.21, "bare_electron_affinity_eV": 6.08}, "film": {"formula": "CuAlSe2", "space_group": "I-42d", "lattice_lengths_A": [5.575, 5.575, 11.013], "face": "(110)", "cells_in_the_ending": 1, "outer_planes_before_relaxing": "CuAlSe₂, CuAlSe₂ at 2.0 Å", "on_the_relaxed_bare_face": "each element's outermost atom lies at a depth of 0.0 Å for Se, 1.0 Å for Cu and 1.1 Å for Al", "note": "The lattice lengths are the unstrained crystal's, and the bare levels the strained film's.", "hse06_gap_eV": 2.31, "r2scan_rvv10_gap_without_spin_orbit_coupling_eV": 1.52, "spin_orbit_coupling_included": true, "bare_ionisation_energy_eV": 5.99, "bare_electron_affinity_eV": 3.68}, "fit": "3 cells of CuAlSe₂(110) on 2 of K₂PdCl₆(110), with [1-11] along [1-10], in 130.9 Å² and 270 atoms; the film is strained by +0.9% and −0.4% in the plane and −0.2% along its normal", "values": {"valence_offset_eV": 1.15, "conduction_offset_eV": 1.32, "work_of_separation_J_per_m2": 0.59, "shortest_distance_across_A": 2.14, "interface_dipole_eV": -1.07, "alignment": "staggered (type II), with the lower conduction edge in K₂PdCl₆ and the higher valence edge in CuAlSe₂"}, "standard_errors": {"valence_offset_eV": 0.2, "conduction_offset_eV": 0.2, "interface_dipole_eV": 0.2}, "definitions": {"valence_offset_eV": "The film's valence edge less the substrate's.", "conduction_offset_eV": "The film's conduction edge less the substrate's.", "work_of_separation_J_per_m2": "The energy to part the interface into two relaxed slabs, with the film still strained.", "shortest_distance_across_A": "The shortest distance between an atom of the substrate and one of the film.", "interface_dipole_eV": "How far joining raises the film's levels against the substrate's, from where a common vacuum level puts them.", "standard_errors": "Rough allowances for tied endings, a field in a slab, charge in r²SCAN's bands or a semimetal's gap on the k-mesh. They aren't statistical, and leave out the method's own error."}, "search": ["the learned potential PET-MAD, with D3's dispersion, relaxed 32 placings, and has a work of separation of 0.66 J/m² for this one", "K₂PdCl₆ ends, before relaxing and in one cell of its face, in Cl₂, K₂PdCl₂ at 1.6 Å (the cut goes through a plane of Cl₄, and leaves it partly filled, with Cl₂)", "CuAlSe₂ ends, before relaxing and in one cell of its face, in CuAlSe₂, CuAlSe₂ at 2.0 Å"], "other_endings": [], "bonding": "shortest distance across 2.14 Å (Al–Cl, the film's atom first); contacts within 1.17 times their covalent radii and 0.7 Å of both atoms' shortest: Al–Cl 2.3 per nm² at 2.14–2.23 Å, Cu–Cl 0.8 per nm² at 2.29 Å, Se–Pd 0.8 per nm² at 2.62 Å, Se–K 1.5 per nm² at 3.63–3.73 Å", "structure": {"cell_A": [[6.802, 0.0, 0.0], [0.0, 19.24, 0.0], [0.0, 0.0, 61.44]], "symbols": "Cl Cl K K Pd Cl Cl Cl Cl Cl Cl K K Pd Cl Cl Cl Cl Cl Cl K K Pd Cl Cl Cl Cl Cl Cl K K Pd Cl Cl Cl Cl Cl Cl K K Pd Cl Cl Cl Cl Cl Cl K K Pd Cl Cl Cl Cl Cl Cl K K Pd Cl Cl Cl Cl Cl Cl K K Pd Cl Cl Cl Cl Cl Cl K K Pd Cl Cl Cl Cl Cl Cl K K Pd Cl Cl Cl Cl Cl Cl K K Pd Cl Cl Cl Cl Cl Cl K K Pd Cl Cl Cl Cl Cl Cl K K Pd Cl Cl Cl Cl Cl Cl K K Pd Cl Cl Cl Cl Se Cu Al Se Se Cu Al Se Se Cu Al Se Se Cu Al Se Se Cu Al Se Se Cu Al Se Se Cu Al Se Se Cu Al Se Se Cu Al Se Se Cu Al Se Se Cu Al Se Se Cu Al Se Se Cu Al Se Se Cu Al Se Se Cu Al Se Se Cu Al Se Se Cu Al Se Se Cu Al Se Se Cu Al Se Se Cu Al Se Se Cu Al Se Se Cu Al Se Se Cu Al Se Se Cu Al Se Se Cu Al Se Se Cu Al Se Se Cu Al Se Se Cu Al Se Se Cu Al Se Se Cu Al Se Se Cu Al Se Se Cu Al Se Se Cu Al Se Se Cu Al Se Se Cu Al Se Se Cu Al Se", "substrate_atoms": 126, "positions_from_the_learned_potential_A": [[5.13, 19.23, 6.95], [1.66, 19.24, 6.94], [3.4, 2.22, 8.74], [3.4, 7.41, 8.73], [6.8, 0.0, 8.55], [6.8, 7.3, 8.57], [6.8, 2.33, 8.56], [1.62, 0.0, 10.23], [5.18, 0.0, 10.23], [1.77, 4.81, 10.29], [5.02, 4.81, 10.28], [6.8, 7.23, 11.97], [6.8, 2.4, 11.97], [3.4, 4.81, 11.95], [3.4, 2.49, 11.98], [3.4, 7.13, 11.98], [5.04, 4.81, 13.6], [1.76, 4.81, 13.6], [5.16, 0.0, 13.72], [1.64, 0.0, 13.72], [3.4, 2.4, 15.36], [3.4, 7.22, 15.36], [0.0, 0.0, 15.36], [0.0, 7.3, 15.36], [0.0, 2.32, 15.36], [1.64, 0.0, 17.0], [5.16, 0.0, 17.0], [1.76, 4.81, 17.12], [5.04, 4.81, 17.12], [0.0, 7.22, 18.76], [0.0, 2.4, 18.76], [3.4, 4.81, 18.76], [3.4, 2.49, 18.76], [3.4, 7.13, 18.76], [5.04, 4.81, 20.4], [1.76, 4.81, 20.4], [5.16, 0.0, 20.52], [1.64, 0.0, 20.52], [3.4, 2.4, 22.16], [3.4, 7.22, 22.16], [0.0, 0.0, 22.16], [0.0, 7.3, 22.16], [0.0, 2.32, 22.16], [1.64, 0.0, 23.81], [5.16, 0.0, 23.81], [1.76, 4.81, 23.92], [5.04, 4.81, 23.92], [0.01, 7.24, 25.42], [6.71, 2.45, 25.42], [3.41, 4.88, 25.58], [3.36, 2.55, 25.58], [3.45, 7.21, 25.58], [5.11, 4.85, 27.22], [1.79, 4.98, 27.29], [4.8, 19.2, 27.55], [1.2, 19.12, 26.74], [3.31, 2.44, 28.67], [3.76, 7.08, 28.85], [6.79, 19.18, 28.71], [6.61, 7.58, 30.8], [0.08, 2.25, 28.69], [1.97, 19.07, 29.85], [4.75, 1.11, 31.1], [5.13, 9.61, 6.95], [1.66, 9.62, 6.94], [3.4, 11.84, 8.74], [3.4, 17.03, 8.73], [6.8, 9.62, 8.55], [6.8, 16.92, 8.57], [6.8, 11.95, 8.56], [1.62, 9.62, 10.23], [5.18, 9.62, 10.23], [1.77, 14.43, 10.29], [5.02, 14.43, 10.28], [6.8, 16.85, 11.97], [6.8, 12.02, 11.97], [3.4, 14.43, 11.95], [3.4, 12.11, 11.98], [3.4, 16.75, 11.98], [5.04, 14.43, 13.6], [1.76, 14.43, 13.6], [5.16, 9.62, 13.72], [1.64, 9.62, 13.72], [3.4, 12.03, 15.36], [3.4, 16.84, 15.36], [0.0, 9.62, 15.36], [0.0, 16.92, 15.36], [0.0, 11.94, 15.36], [1.64, 9.62, 17.0], [5.16, 9.62, 17.0], [1.76, 14.43, 17.12], [5.04, 14.43, 17.12], [0.0, 16.84, 18.76], [0.0, 12.03, 18.76], [3.4, 14.43, 18.76], [3.4, 12.11, 18.76], [3.4, 16.75, 18.76], [5.04, 14.43, 20.4], [1.76, 14.43, 20.4], [5.16, 9.62, 20.52], [1.64, 9.62, 20.52], [3.4, 12.03, 22.16], [3.4, 16.84, 22.16], [0.0, 9.62, 22.16], [0.0, 16.92, 22.16], [0.0, 11.94, 22.16], [1.64, 9.62, 23.81], [5.16, 9.62, 23.81], [1.76, 14.43, 23.92], [5.04, 14.43, 23.92], [6.68, 16.67, 25.46], [6.78, 12.0, 25.51], [3.39, 14.37, 25.57], [3.39, 12.03, 25.53], [3.39, 16.69, 25.6], [5.06, 14.34, 27.22], [1.73, 14.34, 27.21], [5.61, 9.42, 27.98], [1.99, 9.46, 29.06], [3.54, 12.05, 28.64], [3.37, 16.6, 28.82], [6.78, 10.03, 30.08], [6.6, 16.89, 28.96], [0.13, 12.22, 29.26], [2.39, 14.09, 30.88], [4.74, 10.66, 31.07], [4.68, 1.1, 54.5], [6.53, 0.13, 53.49], [4.34, 3.11, 53.44], [0.1, 17.08, 54.1], [3.54, 17.3, 52.18], [3.77, 0.63, 52.36], [1.21, 3.55, 52.16], [1.33, 1.15, 52.1], [0.11, 17.16, 50.18], [4.67, 3.55, 50.27], [0.16, 0.31, 50.2], [4.7, 1.13, 50.17], [1.26, 1.11, 48.23], [1.25, 3.53, 48.23], [3.53, 0.32, 48.23], [3.52, 17.16, 48.22], [4.65, 1.13, 46.27], [0.12, 0.32, 46.26], [4.66, 3.53, 46.26], [0.12, 17.15, 46.25], [3.53, 17.15, 44.3], [3.52, 0.32, 44.3], [1.26, 3.53, 44.29], [1.25, 1.13, 44.29], [0.12, 17.17, 42.34], [4.65, 3.53, 42.33], [0.12, 0.32, 42.33], [4.66, 1.11, 42.32], [1.26, 1.11, 40.37], [1.25, 3.53, 40.36], [3.53, 0.32, 40.36], [3.52, 17.16, 40.36], [4.65, 1.13, 38.4], [0.12, 0.32, 38.4], [4.66, 3.53, 38.39], [0.12, 17.15, 38.39], [3.52, 17.13, 36.43], [3.51, 0.29, 36.46], [1.27, 3.52, 36.41], [1.26, 1.13, 36.49], [0.2, 17.18, 34.52], [4.89, 3.57, 34.31], [0.13, 0.37, 34.49], [4.69, 1.17, 34.6], [1.28, 1.23, 32.65], [0.78, 3.5, 33.16], [3.52, 0.29, 32.65], [3.45, 17.19, 32.41], [2.41, 13.93, 54.5], [4.27, 12.96, 53.49], [2.07, 15.93, 53.44], [4.64, 10.66, 54.1], [1.27, 10.89, 52.18], [1.5, 13.45, 52.36], [5.74, 16.38, 52.16], [5.87, 13.97, 52.1], [4.65, 10.74, 50.18], [2.4, 16.38, 50.27], [4.69, 13.14, 50.2], [2.43, 13.96, 50.17], [5.79, 13.94, 48.23], [5.79, 16.36, 48.23], [1.26, 13.15, 48.23], [1.25, 10.75, 48.22], [2.38, 13.96, 46.27], [4.65, 13.15, 46.26], [2.39, 16.36, 46.26], [4.66, 10.73, 46.25], [1.26, 10.73, 44.3], [1.25, 13.15, 44.3], [5.79, 16.35, 44.29], [5.78, 13.96, 44.29], [4.65, 10.75, 42.34], [2.39, 16.35, 42.33], [4.66, 13.15, 42.33], [2.39, 13.94, 42.32], [5.79, 13.94, 40.37], [5.79, 16.36, 40.36], [1.26, 13.15, 40.36], [1.25, 10.75, 40.36], [2.38, 13.96, 38.4], [4.65, 13.15, 38.4], [2.39, 16.36, 38.39], [4.66, 10.73, 38.39], [1.23, 10.74, 36.41], [1.24, 13.16, 36.41], [5.8, 16.34, 36.4], [5.75, 13.94, 36.4], [4.64, 10.75, 34.49], [2.5, 16.31, 34.36], [4.64, 13.18, 34.35], [2.34, 13.89, 34.42], [5.72, 13.97, 32.4], [5.43, 16.22, 33.06], [1.18, 13.15, 32.37], [1.18, 10.72, 32.3], [0.14, 7.52, 54.5], [2.0, 6.55, 53.49], [6.61, 9.52, 53.44], [2.37, 4.25, 54.1], [5.81, 4.48, 52.18], [6.04, 7.04, 52.36], [3.48, 9.96, 52.16], [3.6, 7.56, 52.1], [2.38, 4.33, 50.18], [0.13, 9.97, 50.27], [2.43, 6.72, 50.2], [0.16, 7.55, 50.17], [3.53, 7.53, 48.23], [3.52, 9.94, 48.23], [5.79, 6.73, 48.23], [5.78, 4.34, 48.22], [0.12, 7.55, 46.27], [2.39, 6.73, 46.26], [0.12, 9.95, 46.26], [2.39, 4.32, 46.25], [5.79, 4.32, 44.3], [5.79, 6.74, 44.3], [3.53, 9.94, 44.29], [3.52, 7.54, 44.29], [2.38, 4.34, 42.34], [0.12, 9.94, 42.33], [2.39, 6.74, 42.33], [0.12, 7.52, 42.32], [3.53, 7.53, 40.37], [3.52, 9.94, 40.36], [5.79, 6.73, 40.36], [5.78, 4.34, 40.36], [0.12, 7.55, 38.4], [2.39, 6.73, 38.4], [0.12, 9.95, 38.39], [2.39, 4.32, 38.39], [5.81, 4.34, 36.45], [5.76, 6.75, 36.43], [3.5, 9.95, 36.42], [3.49, 7.55, 36.42], [2.49, 4.35, 34.53], [0.15, 9.99, 34.3], [2.34, 6.75, 34.43], [0.09, 7.57, 34.49], [3.4, 7.44, 32.45], [3.33, 9.83, 32.65], [5.68, 6.67, 32.58], [5.67, 4.36, 32.22]], "relaxed_positions_A": [[5.13, 19.23, 6.95], [1.66, 19.24, 6.94], [3.4, 2.22, 8.74], [3.4, 7.41, 8.73], [6.8, 0.0, 8.55], [6.8, 7.3, 8.57], [6.8, 2.33, 8.56], [1.62, 0.0, 10.23], [5.18, 0.0, 10.23], [1.77, 4.81, 10.29], [5.02, 4.81, 10.28], [6.8, 7.23, 11.97], [6.8, 2.4, 11.97], [3.4, 4.81, 11.95], [3.4, 2.49, 11.98], [3.4, 7.13, 11.98], [5.04, 4.81, 13.6], [1.76, 4.81, 13.6], [5.16, 0.0, 13.72], [1.64, 0.0, 13.72], [3.4, 2.4, 15.36], [3.4, 7.22, 15.36], [0.0, 0.0, 15.36], [0.0, 7.3, 15.36], [0.0, 2.32, 15.36], [1.64, 0.0, 17.0], [5.16, 0.0, 17.0], [1.76, 4.81, 17.12], [5.04, 4.81, 17.12], [0.0, 7.22, 18.76], [0.0, 2.4, 18.76], [3.4, 4.81, 18.76], [3.4, 2.49, 18.76], [3.4, 7.13, 18.76], [5.04, 4.81, 20.4], [1.76, 4.81, 20.4], [5.16, 0.0, 20.52], [1.64, 0.0, 20.52], [3.4, 2.4, 22.16], [3.4, 7.22, 22.16], [0.0, 0.0, 22.16], [0.0, 7.3, 22.16], [0.0, 2.32, 22.16], [1.64, 0.0, 23.81], [5.16, 0.0, 23.81], [1.76, 4.81, 23.92], [5.04, 4.81, 23.92], [0.01, 7.19, 25.44], [6.74, 2.36, 25.49], [3.41, 4.86, 25.58], [3.35, 2.54, 25.55], [3.45, 7.21, 25.6], [5.11, 4.81, 27.21], [1.78, 4.94, 27.29], [4.86, 19.18, 27.51], [1.41, 19.08, 26.83], [3.27, 2.32, 28.62], [3.77, 7.03, 28.87], [6.81, 19.15, 28.77], [6.62, 7.57, 30.8], [0.1, 2.24, 28.74], [1.97, 19.0, 29.96], [4.79, 1.12, 31.08], [5.13, 9.61, 6.95], [1.66, 9.62, 6.94], [3.4, 11.84, 8.74], [3.4, 17.03, 8.73], [6.8, 9.62, 8.55], [6.8, 16.92, 8.57], [6.8, 11.95, 8.56], [1.62, 9.62, 10.23], [5.18, 9.62, 10.23], [1.77, 14.43, 10.29], [5.02, 14.43, 10.28], [6.8, 16.85, 11.97], [6.8, 12.02, 11.97], [3.4, 14.43, 11.95], [3.4, 12.11, 11.98], [3.4, 16.75, 11.98], [5.04, 14.43, 13.6], [1.76, 14.43, 13.6], [5.16, 9.62, 13.72], [1.64, 9.62, 13.72], [3.4, 12.03, 15.36], [3.4, 16.84, 15.36], [0.0, 9.62, 15.36], [0.0, 16.92, 15.36], [0.0, 11.94, 15.36], [1.64, 9.62, 17.0], [5.16, 9.62, 17.0], [1.76, 14.43, 17.12], [5.04, 14.43, 17.12], [0.0, 16.84, 18.76], [0.0, 12.03, 18.76], [3.4, 14.43, 18.76], [3.4, 12.11, 18.76], [3.4, 16.75, 18.76], [5.04, 14.43, 20.4], [1.76, 14.43, 20.4], [5.16, 9.62, 20.52], [1.64, 9.62, 20.52], [3.4, 12.03, 22.16], [3.4, 16.84, 22.16], [0.0, 9.62, 22.16], [0.0, 16.92, 22.16], [0.0, 11.94, 22.16], [1.64, 9.62, 23.81], [5.16, 9.62, 23.81], [1.76, 14.43, 23.92], [5.04, 14.43, 23.92], [6.69, 16.75, 25.51], [6.78, 12.04, 25.51], [3.4, 14.37, 25.56], [3.39, 12.02, 25.52], [3.38, 16.69, 25.57], [5.06, 14.34, 27.21], [1.73, 14.34, 27.2], [5.62, 9.36, 27.98], [2.0, 9.43, 29.04], [3.53, 12.04, 28.64], [3.35, 16.63, 28.76], [6.79, 10.01, 30.08], [6.57, 16.85, 29.05], [0.14, 12.17, 29.22], [2.38, 14.12, 30.86], [4.76, 10.62, 31.05], [4.66, 1.12, 54.51], [6.51, 0.15, 53.51], [4.32, 3.13, 53.45], [0.08, 17.1, 54.11], [3.52, 17.32, 52.19], [3.75, 0.65, 52.37], [1.19, 3.57, 52.17], [1.31, 1.16, 52.11], [0.09, 17.18, 50.19], [4.64, 3.57, 50.28], [0.14, 0.33, 50.21], [4.68, 1.15, 50.18], [1.24, 1.13, 48.24], [1.23, 3.55, 48.24], [3.5, 0.34, 48.24], [3.5, 17.18, 48.23], [4.63, 1.15, 46.28], [0.1, 0.34, 46.27], [4.64, 3.55, 46.27], [0.1, 17.16, 46.26], [3.51, 17.17, 44.31], [3.5, 0.34, 44.31], [1.24, 3.55, 44.3], [1.23, 1.15, 44.3], [0.09, 17.19, 42.35], [4.63, 3.55, 42.34], [0.1, 0.34, 42.34], [4.64, 1.13, 42.33], [1.24, 1.13, 40.38], [1.23, 3.55, 40.37], [3.5, 0.34, 40.37], [3.5, 17.18, 40.37], [4.63, 1.15, 38.41], [0.1, 0.34, 38.41], [4.64, 3.55, 38.41], [0.1, 17.16, 38.4], [3.5, 17.15, 36.43], [3.52, 0.31, 36.46], [1.26, 3.54, 36.43], [1.26, 1.14, 36.51], [0.18, 17.2, 34.51], [4.88, 3.62, 34.29], [0.15, 0.4, 34.51], [4.69, 1.19, 34.6], [1.3, 1.24, 32.66], [0.78, 3.49, 33.12], [3.54, 0.32, 32.64], [3.5, 17.21, 32.44], [2.39, 13.95, 54.51], [4.24, 12.98, 53.51], [2.05, 15.95, 53.45], [4.62, 10.68, 54.11], [1.25, 10.91, 52.19], [1.48, 13.47, 52.37], [5.72, 16.4, 52.17], [5.85, 13.99, 52.11], [4.62, 10.76, 50.19], [2.38, 16.4, 50.28], [4.67, 13.16, 50.21], [2.41, 13.98, 50.18], [5.77, 13.96, 48.24], [5.77, 16.38, 48.24], [1.24, 13.17, 48.24], [1.23, 10.77, 48.23], [2.36, 13.98, 46.28], [4.63, 13.17, 46.27], [2.37, 16.38, 46.27], [4.64, 10.75, 46.26], [1.24, 10.75, 44.31], [1.23, 13.17, 44.31], [5.77, 16.37, 44.3], [5.76, 13.98, 44.3], [4.63, 10.77, 42.35], [2.37, 16.37, 42.34], [4.64, 13.17, 42.34], [2.37, 13.96, 42.33], [5.77, 13.96, 40.38], [5.77, 16.38, 40.37], [1.24, 13.17, 40.37], [1.23, 10.77, 40.37], [2.36, 13.98, 38.41], [4.63, 13.17, 38.41], [2.37, 16.38, 38.41], [4.64, 10.75, 38.4], [1.21, 10.76, 36.41], [1.24, 13.18, 36.43], [5.79, 16.35, 36.42], [5.74, 13.95, 36.41], [4.64, 10.77, 34.5], [2.48, 16.37, 34.36], [4.64, 13.2, 34.37], [2.34, 13.91, 34.43], [5.72, 13.93, 32.37], [5.49, 16.18, 33.0], [1.2, 13.19, 32.38], [1.2, 10.75, 32.29], [0.12, 7.53, 54.51], [1.98, 6.57, 53.51], [6.59, 9.54, 53.45], [2.35, 4.27, 54.11], [5.79, 4.5, 52.19], [6.02, 7.06, 52.37], [3.46, 9.98, 52.17], [3.58, 7.58, 52.11], [2.36, 4.35, 50.19], [0.11, 9.99, 50.28], [2.4, 6.74, 50.21], [0.14, 7.57, 50.18], [3.51, 7.55, 48.24], [3.5, 9.96, 48.24], [5.77, 6.75, 48.24], [5.76, 4.36, 48.23], [0.09, 7.57, 46.28], [2.37, 6.75, 46.27], [0.1, 9.96, 46.27], [2.37, 4.34, 46.26], [5.77, 4.34, 44.31], [5.77, 6.75, 44.31], [3.5, 9.96, 44.3], [3.5, 7.56, 44.3], [2.36, 4.36, 42.35], [0.1, 9.96, 42.34], [2.37, 6.76, 42.34], [0.1, 7.54, 42.33], [3.51, 7.55, 40.38], [3.5, 9.96, 40.37], [5.77, 6.75, 40.37], [5.76, 4.36, 40.37], [0.09, 7.57, 38.41], [2.37, 6.75, 38.41], [0.1, 9.96, 38.41], [2.37, 4.34, 38.4], [5.79, 4.35, 36.45], [5.75, 6.76, 36.44], [3.49, 9.96, 36.43], [3.48, 7.57, 36.43], [2.47, 4.36, 34.52], [0.17, 10.03, 34.3], [2.34, 6.77, 34.45], [0.08, 7.59, 34.5], [3.4, 7.45, 32.45], [3.34, 9.85, 32.68], [5.67, 6.7, 32.62], [5.68, 4.4, 32.21]], "largest_force_eV_per_A": 0.037}, "notes_on_the_results": {"warnings": ["K₂PdCl₆'s bare levels, and so the dipole, are those of its partly filled plane, and may be far from a real surface's. So may the line-up, where the crystals hardly bond.", "In r²SCAN's narrower gaps the two crystals' bands overlap, so charge that passes between them may make the offsets too small.", "The joined cell has rearranged, moving an atom of Cl in K₂PdCl₆ by 4.6 Å, and another search could end elsewhere.", "The crystals have begun to react or mix, and the values include that. These atoms have lost at least half of their shortest bonds to their own crystal, and are bonded to the other: 2 Cl of K₂PdCl₆ (from Pd to Al)."]}, "run_times": ["structure search with the learned potential PET-MAD and D3 (270 atoms): 594 s on 16 vCPUs (Intel Xeon).", "r²SCAN+rVV10 potentials and edges of a bulk crystal in our DFT code, 2 runs (8 to 9 atoms): 6 to 7 s each on 16 vCPUs (AMD EPYC).", "HSE06 band edges of a bulk crystal in our DFT code, 2 runs (8 to 9 atoms): 10 s each on 16 vCPUs (AMD EPYC).", "r²SCAN+rVV10 relaxation of a slab in our DFT code (270 atoms): 2,540 s on 60 vCPUs (Intel Xeon).", "r²SCAN+rVV10 single point of a slab in our DFT code (270 atoms): 1,040 s on 60 vCPUs (Intel Xeon).", "r²SCAN+rVV10 relaxation of a slab in our DFT code, 2 runs (126 to 144 atoms): 205 to 307 s each on 16 vCPUs (Intel Xeon).", "r²SCAN+rVV10 single point of a slab in our DFT code, 2 runs (126 to 144 atoms): 163 to 202 s each on 16 vCPUs (AMD EPYC, Intel Xeon)."]}